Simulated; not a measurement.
{"formula": "Ti6GeTe2", "space_group": "P-62m", "property": "plasma frequency and Fermi velocity", "method": {"name": "r²SCAN", "program": "The DFT code and BoltzTraP2 26.3.1", "known_error": "In our tests on 28 metals, its plasma frequencies missed the measured ones by 13% in the median and were mostly too high, most of all in the magnets Fe and FeSn, at 1.7 and 2.6 times the measured."}, "notes": ["BoltzTraP2 interpolated the bands from 120 irreducible k-points. The sums over the Fermi surface are at 300 K, without spin–orbit coupling. The plasma frequency is Drude's, unscreened. All electrons are taken to have one mean free path λ, which isn't calculated. Correlations that make electrons heavier are left out.", "These are the figures of the magnetic order that is given, and can change much with that order.", "The remaining notes are on the crystal's structure and ground state.", "r²SCAN can give a metal moments that are too large, or that the real one lacks, and can choose the wrong order."], "values": {"plasma_frequency_eV": 1.56, "rms_fermi_velocity_1e5_m_per_s": 1.51, "resistivity_times_mean_free_path_1e-16_ohm_m2": 34.8, "lowest_plasma_frequency_eV": 1.36, "highest_plasma_frequency_eV": 1.9, "resistivity_times_mean_free_path_along_best_axis_1e-16_ohm_m2": 24.6, "resistivity_times_mean_free_path_along_worst_axis_1e-16_ohm_m2": 43.8, "spin_polarisation_of_current_percent": 10}, "structure": {"cell": {"a": 7.123, "c": 3.681}, "sites": [["Ti", "3f", 0.3832, 0, 0], ["Ti", "3g", 0.7561, 0, 0.5], ["Ge", "1a", 0, 0, 0], ["Te", "2d", "1/3", "2/3", 0.5]], "relaxed_in": "r²SCAN", "starting_structure": "a guess, made by putting other elements into another crystal's structure, and relaxing or resizing it with learned potentials"}, "ground_state": {"method": "r²SCAN", "program": "dft", "energy_above_hull_meV_per_atom": 52, "magnetic_order": "ferromagnetic"}, "notes_on_the_results": {"notes": ["The plasma frequency is 1.36 eV in the ab plane and 1.90 along c, with a root mean square of 1.56.", "The resistivity times λ is 43.8 × 10⁻¹⁶ Ω m² in the ab plane and 24.6 along c, with a harmonic mean of 34.8.", "The mean plasma frequency is 1.16 eV for the majority spin and 1.04 eV for the minority spin, which add in squares. In these sums the two spins have 0.57 and 0.16 states per eV and atom, with root-mean-square velocities of 1.27 and 2.14 × 10⁵ m/s. With one relaxation time, the current's spin polarisation is 10%, in favour of the majority spin."]}, "run_times": {"this_property": ["r²SCAN single point with band energies, 3 runs (9 atoms, 686 k-points, spin-polarised): from 18 s (bands at 56 k-points) to 36 s (bands at 320 k-points) on 16 vCPUs (AMD EPYC), summing to 75 s.", "BoltzTraP2, band interpolation and Boltzmann transport, 2 runs (9 atoms, 13 bands): 4 s (56 irreducible k-points) and 5 s (120 irreducible k-points) on 4 vCPUs (AMD EPYC).", "Together these used 21 vCPU-minutes."]}}